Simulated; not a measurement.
{"formula": "RaLuCuSe3", "space_group": "Cmcm", "property": "Bader charges", "method": {"name": "r²SCAN+rVV10, with Bader's analysis of the density", "program": "our DFT code", "known_error": "In our tests on over 100 crystals, our DFT code's and VASP's mean charges of an element differed by 0.01 e in the median, and by about 0.3 e at most, in perchlorates, where our DFT code's match a calculation with all the electrons."}, "notes": ["Sites are numbered by element in the order of the structure's list, and are given only where an element's atoms differ by 0.05 e or more.", "A Bader charge is not an oxidation state: in a salt it's usually smaller, and in an alloy it also counts how the atoms share the space.", "Our own script averages the atoms' charges, and gives any maximum of the density on a bond between two like atoms of a non-metal or metalloid to those atoms.", "The values leave out spin–orbit coupling.", "The remaining notes are on the crystal's structure and ground state.", "Nearly all the compounds of Ra from which the hull is built are copies of like elements' compounds, so a missing competing phase is likelier than usual.", "r²SCAN+rVV10 puts Cu's and Ag's filled d levels too high, so such a compound's gap is typically 0.6 to 1.1 eV too narrow, and can close."], "structure": {"cell": {"a": 4.132, "b": 14.198, "c": 10.471}, "sites": [["Ra", "4c", 0, 0.2548, 0.25], ["Lu", "4a", 0, 0, 0], ["Cu", "4c", 0, 0.5348, 0.25], ["Se", "4c", 0, 0.9377, 0.25], ["Se", "8f", 0, 0.3698, 0.5554]], "relaxed_in": "r²SCAN+rVV10", "starting_structure": "a guess, made by putting other elements into another crystal's structure, with its cell estimated from like compounds, by learned potentials and a fit to DFT's volumes"}, "values": {"mean_charges_e": {"Ra": 1.49, "Lu": 1.91, "Cu": 0.31, "Se": -1.23}, "charges_of_unlike_sites_e": {"Se1": -1.2, "Se2": -1.25}, "mean_basin_volumes_Å3": {"Ra": 29.8, "Lu": 14.3, "Cu": 14.3, "Se": 31.7}}, "ground_state": {"method": "r²SCAN+rVV10", "program": "our DFT code", "energy_above_hull_meV_per_atom": 0, "magnetic_order": "none"}, "run_times": {"this_property": ["Our DFT code, r²SCAN+rVV10 single point with Bader charges (12 atoms, 144 k-points): 90 s on 4 vCPUs (Intel Xeon)."]}}